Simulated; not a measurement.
{"material": "P-3m1 Ta₂C(10-10) on I-42d ZnSnSb₂(101)", "family": "metals on semiconductors and insulators", "design": {"substrate": "ZnSnSb2", "film": "Ta2C", "fit": 1}, "method": "One abrupt interface between two stoichiometric slabs in vacuum, at 0 K, with the film strained to the substrate. Indices are on the axes of each space group's standard setting. Each crystal was relaxed beforehand in r²SCAN+rVV10 in VASP. The learned potential PET-MAD ranked its faces and endings, and with D3 chose the arrangement, and but for magnetic metals and some other magnets set the film's thinning and inner displacements and each slab's far face, which DFT holds as they are. r²SCAN+rVV10 in our DFT code (PAW, 480 eV, dipole correction) relaxed up to 6 Å on each side of the interface, and the same atoms of each slab alone, for up to three pairs of endings. The values are those of the pair with the highest work of separation less the cost of its two cuts, which is the potential's less what the bare slabs gain in DFT. Band edges are those of the unstrained bulk crystals in HSE06, plus any spin–orbit shift from r²SCAN in VASP, lined up by the atoms' potentials in each slab's middle, and followed to the interface along any field there.", "check_against_measurements": {"summary": "The barriers were compared with published measurements on 249 pairs, whatever face was measured and with a pair's two barriers related by its measured gap, and were 0.45 eV off for electrons and 0.53 for holes (root mean square), with the largest misses on wide gaps. Their differences between two substrates under one metal beat predicting none, though for electrons only narrowly without the gaps of over 5 eV, but those between two metals on one substrate didn't: they were 0.44 eV off against 0.38, though 70% of those measured at 0.2 eV or more had the right sign. The works were compared with those of 62 pairs, mostly from liquid drops on ceramics or glass and then raised by 28% (the median by which the solid metals' calculated surface energies exceed their liquids' measured surface tensions), and were 0.76 J/m² too high on average, most of all on nitrides, SiC and diamond, and their differences were worse than predicting none (1.04 against 0.54 J/m²). The dipole is unchecked. Where two metals' barriers were calculated to differ by 0.65 eV or more, the measured difference was typically a third of that, so a ranking of metals is the calculation's, and may not hold in real contacts. The 25 electron barriers that were calculated at 0.6 eV or less, with 1.5 eV or more for holes, were 0.5 eV too low on average. About a fifth of the library was added after this comparison: most of its magnets, ordered alloys and semimetals, every crystal of over 24 atoms, and those with Pr, Nd or a noble gas. Eleven electron barriers with those metals, seven of them Cr's, were then 0.77 eV off, or 0.43 without Cr on BN, which was 2.2 eV too low. Three more were stopped unfinished.", "properties": {"electron barrier": {"bar": "missed, with an error in a change of substrate of 0.63 eV, against a bar of 0.40 and 1.31 for predicting no change", "least_change_taken_as_resolved": "0.65 eV"}, "hole barrier": {"bar": "missed, with an error in a change of substrate of 0.80 eV, against a bar of 0.40 and 1.71 for predicting no change", "least_change_taken_as_resolved": "0.8 eV"}}, "failed": {"a barrier's change between two metals on one substrate": "an error of 0.44 eV, against a bar of 0.40 and 0.38 for predicting no change", "work of separation": "an error in a change of 1.04 J/m², against a bar of 0.45 and 0.54 for predicting no change"}}, "known_limit": "Against measurements of liquid metals on crystals with a gap, this method's works of separation did worse than predicting no change. They are those of ideal, clean faces, and can be many times the measured ones, above all on diamond, SiC and nitrides. Our DFT code often warns that a k-mesh, which is shifted off Γ, lacks the crystal's symmetry. For 107 bulk crystals with that warning, the HSE06 gaps were within 0.1 eV of VASP's. Its effect on the slabs is untested.", "warnings": ["Nothing tests how far the two crystals would react in time, or whether this interface could be grown. Other faces, endings or oxygen contents can give very different values."], "caution": "Some of these results are doubtful; see the notes after them.", "substrate": {"formula": "ZnSnSb2", "space_group": "I-42d", "lattice_lengths_A": [6.287, 6.287, 12.616], "face": "(101)", "cells_in_the_ending": 2, "outer_planes_before_relaxing": "Zn, Sb at 0.7 Å, Zn at 1.4 Å, Sb₂ at 2.0 Å", "on_the_relaxed_bare_face": "each element's outermost atom lies at a depth of 0.0 Å for Sb, 0.7 Å for Zn and 2.3 Å for Sn", "hse06_gap_eV": 0.36, "r2scan_rvv10_gap_without_spin_orbit_coupling_eV": 0.23, "spin_orbit_coupling_included": true, "bare_ionisation_energy_eV": 4.51, "bare_electron_affinity_eV": 4.15}, "film": {"formula": "Ta2C", "space_group": "P-3m1", "lattice_lengths_A": [3.103, 3.103, 4.935], "face": "(10-10)", "cells_in_the_ending": 1, "outer_planes_before_relaxing": "Ta, C at 0.9 Å, Ta at 1.8 Å, Ta at 2.7 Å", "on_the_relaxed_bare_face": "each element's outermost atom lies at a depth of 0.0 Å for Ta and 0.7 Å for C", "note": "The lattice lengths are the unstrained crystal's, and the bare levels the strained film's.", "bare_work_function_eV": 3.79}, "fit": "6 cells of Ta₂C(10-10) on 2 of ZnSnSb₂(101), with [1-210] along [010], in 88.6 Å² and 154 atoms; the film is strained by +1.3% and −4.8% in the plane and +1.2% along its normal", "values": {"electron_barrier_eV": 0.33, "hole_barrier_eV": 0.04, "work_of_separation_J_per_m2": 2.98, "shortest_distance_across_A": 2.03, "interface_dipole_eV": -0.69}, "standard_errors": {}, "definitions": {"electron_barrier_eV": "The substrate's conduction edge less the Fermi level.", "hole_barrier_eV": "The Fermi level less the substrate's valence edge.", "work_of_separation_J_per_m2": "The energy to part the interface into two relaxed slabs, with the film still strained.", "shortest_distance_across_A": "The shortest distance between an atom of the substrate and one of the film.", "interface_dipole_eV": "How far joining raises the film's levels against the substrate's, from where a common vacuum level puts them."}, "search": ["the learned potential PET-MAD, with D3's dispersion, relaxed 96 placings of 6 pairs of endings, and has a work of separation of 3.00 J/m² for this one", "ZnSnSb₂(101) is made neutral by a partly filled outer plane, and ends, before relaxing and in 2 cells of its face, in Zn, Sb at 0.7 Å, Zn at 1.4 Å, Sb₂ at 2.0 Å", "Ta₂C ends, before relaxing and in one cell of its face, in Ta, C at 0.9 Å, Ta at 1.8 Å, Ta at 2.7 Å"], "other_endings": ["in the same DFT with ZnSnSb₂ ending in Sb, Zn₂ at 0.7 Å, Sb₂ at 1.3 Å, Sn₂ at 2.1 Å, which ranks 0.28 J/m² behind: electron barrier 0.27 eV, hole barrier 0.09 eV, dipole −0.45 eV and work of separation 2.77 J/m², with a bare ionisation energy of 4.33 eV for ZnSnSb₂ and C–Zn nearest across (its joined cell's furthest atom, of Zn, moved 2.71 Å; less sure, for a rearranged joined cell, a rearranged bare slab and the start of a reaction or of mixing)", "in the same DFT with ZnSnSb₂ ending in Sb, Zn₂ at 0.7 Å, Sb₂ at 1.3 Å, Sn₂ at 2.1 Å and Ta₂C ending in Ta, Ta at 0.9 Å, C at 1.8 Å, Ta at 2.7 Å, which ranks 0.32 J/m² behind: electron barrier 0.26 eV, hole barrier 0.10 eV, dipole −0.06 eV and work of separation 2.90 J/m², with a bare ionisation energy of 4.33 eV for ZnSnSb₂, a bare work function of 4.17 eV for Ta₂C and Ta–Zn nearest across (its joined cell's furthest atom, of Sb, moved 2.27 Å; less sure, for a rearranged joined cell and a rearranged bare slab)"], "bonding": "shortest distance across 2.03 Å (C–Zn, the film's atom first); contacts within 1.17 times their covalent radii and 0.7 Å of both atoms' shortest: C–Zn 2.3 per nm² at 2.03–2.05 Å, C–Sb 1.1 per nm² at 2.42 Å, C–Sn 1.1 per nm² at 2.49 Å, Ta–Sb 13.5 per nm² at 2.80–3.43 Å, Ta–Sn 6.8 per nm² at 2.91–3.49 Å", "structure": {"cell_A": [[6.287, 0.0, 0.0], [0.0, 14.096, 0.0], [0.0, 0.0, 48.0]], "symbols": "Zn Sb Zn Sb Sb Sn Sn Sb Sb Sn Sn Sb Sb Zn Zn Sb Sb Zn Zn Sb Sb Sn Sn Sb Sb Sn Sn Sb Sb Zn Zn Sb Sb Zn Zn Sb Sb Sn Sn Sb Sb Sn Sn Sb Sb Zn Zn Sb Sb Zn Zn Sb Sb Sn Sn Sb Sb Sn Sn Sb Sb Zn Sb Zn Ta C Ta Ta C Ta Ta C Ta Ta C Ta Ta C Ta Ta C Ta Ta C Ta Ta C Ta Ta C Ta Ta C Ta Ta C Ta Ta C Ta Ta C Ta Ta C Ta Ta C Ta Ta C Ta Ta C Ta Ta C Ta Ta C Ta Ta C Ta Ta C Ta Ta C Ta Ta C Ta Ta C Ta Ta C Ta Ta C Ta Ta C Ta Ta C Ta Ta C Ta Ta C Ta", "substrate_atoms": 64, "positions_from_the_learned_potential_A": [[3.09, 10.64, 7.2], [1.28, 12.25, 6.5], [2.6, 14.03, 7.9], [1.39, 2.27, 7.87], [4.85, 8.98, 7.99], [2.8, 4.18, 9.33], [6.27, 11.3, 8.83], [4.53, 13.42, 9.57], [1.31, 6.49, 9.28], [6.28, 1.44, 10.2], [3.13, 8.46, 10.21], [4.81, 3.67, 11.16], [1.58, 10.67, 11.09], [0.1, 5.78, 11.55], [3.12, 12.71, 11.66], [1.74, 0.75, 12.33], [4.88, 7.8, 12.33], [3.14, 2.86, 13.03], [0.0, 9.91, 13.03], [1.57, 4.9, 13.59], [4.72, 11.95, 13.59], [3.14, 7.08, 14.44], [0.0, 0.04, 14.44], [4.55, 2.15, 15.14], [1.4, 9.2, 15.14], [0.0, 4.26, 15.85], [3.14, 11.31, 15.85], [4.72, 6.45, 16.7], [1.57, 13.5, 16.7], [0.0, 8.49, 17.25], [3.14, 1.44, 17.25], [1.74, 3.55, 17.96], [4.88, 10.6, 17.96], [3.14, 5.66, 18.66], [0.0, 12.71, 18.66], [1.57, 7.7, 19.21], [4.72, 0.65, 19.21], [3.14, 9.89, 20.07], [0.0, 2.84, 20.07], [4.55, 4.95, 20.77], [1.4, 12.0, 20.77], [0.0, 7.07, 21.47], [3.14, 0.02, 21.47], [4.72, 9.25, 22.33], [1.57, 2.21, 22.33], [0.0, 11.29, 22.88], [3.14, 4.24, 22.88], [1.65, 6.28, 23.74], [4.99, 13.46, 23.45], [3.09, 8.48, 24.31], [6.27, 1.46, 24.26], [1.56, 10.54, 24.86], [4.47, 3.28, 24.84], [3.34, 12.63, 25.5], [6.07, 5.32, 25.93], [5.09, 8.22, 26.45], [1.23, 0.22, 26.32], [1.72, 10.94, 27.82], [2.0, 3.32, 26.37], [4.85, 11.31, 27.65], [2.24, 6.48, 27.85], [1.9, 1.72, 28.44], [4.9, 1.75, 27.85], [5.11, 6.35, 28.34], [0.35, 6.35, 41.5], [5.07, 5.18, 40.86], [0.35, 8.67, 39.94], [5.07, 6.33, 38.91], [0.35, 5.1, 38.08], [1.92, 8.6, 37.18], [0.35, 6.3, 36.24], [5.07, 5.09, 35.33], [0.35, 8.59, 34.43], [5.06, 6.28, 33.51], [0.34, 5.08, 32.59], [1.97, 8.56, 31.75], [0.34, 6.26, 30.74], [5.05, 5.04, 29.89], [0.43, 8.58, 29.02], [0.35, 11.05, 41.5], [5.07, 9.87, 40.86], [0.35, 13.37, 39.94], [5.07, 11.03, 38.91], [0.35, 9.8, 38.08], [1.92, 13.3, 37.18], [0.35, 11.0, 36.24], [5.07, 9.79, 35.33], [0.35, 13.28, 34.43], [5.09, 10.98, 33.51], [0.38, 9.78, 32.59], [1.9, 13.26, 31.72], [0.42, 10.94, 30.75], [5.17, 9.73, 29.92], [0.3, 13.33, 28.97], [0.35, 1.65, 41.5], [5.07, 0.48, 40.86], [0.35, 3.97, 39.94], [5.07, 1.63, 38.91], [0.35, 0.4, 38.08], [1.92, 3.91, 37.18], [0.35, 1.6, 36.24], [5.07, 0.39, 35.33], [0.35, 3.89, 34.43], [5.06, 1.58, 33.51], [0.34, 0.38, 32.59], [1.91, 3.86, 31.75], [0.29, 1.56, 30.74], [5.02, 0.33, 29.89], [0.32, 3.93, 29.0], [3.5, 6.35, 41.5], [1.93, 5.18, 40.86], [3.5, 8.67, 39.94], [1.92, 6.33, 38.91], [3.5, 5.1, 38.08], [5.07, 8.6, 37.18], [3.49, 6.3, 36.24], [1.92, 5.09, 35.33], [3.5, 8.59, 34.43], [1.91, 6.28, 33.51], [3.48, 5.09, 32.59], [5.09, 8.56, 31.74], [3.47, 6.27, 30.74], [1.88, 5.03, 29.93], [3.6, 8.71, 28.97], [3.5, 11.05, 41.5], [1.93, 9.87, 40.86], [3.5, 13.37, 39.94], [1.92, 11.03, 38.91], [3.5, 9.8, 38.08], [5.07, 13.3, 37.18], [3.49, 11.0, 36.24], [1.92, 9.79, 35.33], [3.5, 13.28, 34.43], [1.95, 10.98, 33.51], [3.53, 9.79, 32.58], [5.05, 13.25, 31.74], [3.57, 10.97, 30.72], [2.0, 9.74, 29.92], [3.42, 13.38, 28.95], [3.5, 1.65, 41.5], [1.93, 0.48, 40.86], [3.5, 3.97, 39.94], [1.92, 1.63, 38.91], [3.5, 0.4, 38.08], [5.07, 3.91, 37.18], [3.49, 1.6, 36.24], [1.92, 0.39, 35.33], [3.5, 3.89, 34.43], [1.91, 1.58, 33.51], [3.48, 0.38, 32.59], [5.05, 3.87, 31.74], [3.47, 1.56, 30.76], [1.87, 0.34, 29.91], [3.44, 3.96, 29.02]], "relaxed_positions_A": [[3.09, 10.64, 7.2], [1.28, 12.25, 6.5], [2.6, 14.03, 7.9], [1.39, 2.27, 7.87], [4.85, 8.98, 7.99], [2.8, 4.18, 9.33], [6.27, 11.3, 8.83], [4.53, 13.42, 9.57], [1.31, 6.49, 9.28], [6.28, 1.44, 10.2], [3.13, 8.46, 10.21], [4.81, 3.67, 11.16], [1.58, 10.67, 11.09], [0.1, 5.78, 11.55], [3.12, 12.71, 11.66], [1.74, 0.75, 12.33], [4.88, 7.8, 12.33], [3.14, 2.86, 13.03], [0.0, 9.91, 13.03], [1.57, 4.9, 13.59], [4.72, 11.95, 13.59], [3.14, 7.08, 14.44], [0.0, 0.04, 14.44], [4.55, 2.15, 15.14], [1.4, 9.2, 15.14], [0.0, 4.26, 15.85], [3.14, 11.31, 15.85], [4.72, 6.45, 16.7], [1.57, 13.5, 16.7], [0.0, 8.49, 17.25], [3.14, 1.44, 17.25], [1.74, 3.55, 17.96], [4.88, 10.6, 17.96], [3.14, 5.66, 18.66], [0.0, 12.71, 18.66], [1.57, 7.7, 19.21], [4.72, 0.65, 19.21], [3.14, 9.89, 20.07], [0.0, 2.84, 20.07], [4.55, 4.95, 20.77], [1.4, 12.0, 20.77], [0.0, 7.07, 21.47], [3.14, 0.02, 21.47], [4.72, 9.25, 22.33], [1.57, 2.21, 22.33], [0.0, 11.29, 22.88], [3.14, 4.24, 22.88], [1.65, 6.28, 23.74], [5.05, 13.51, 23.39], [3.12, 8.46, 24.33], [6.28, 1.51, 24.34], [1.57, 10.49, 24.88], [4.43, 3.32, 24.87], [3.27, 12.67, 25.31], [6.08, 5.37, 25.94], [5.15, 8.34, 26.54], [1.22, 0.21, 26.35], [1.68, 10.95, 27.86], [2.0, 3.33, 26.43], [4.86, 11.49, 27.37], [2.29, 6.56, 27.94], [1.99, 1.65, 28.46], [4.95, 1.74, 28.03], [5.2, 6.36, 28.39], [0.42, 6.35, 41.58], [5.14, 5.18, 40.94], [0.42, 8.67, 40.02], [5.13, 6.33, 38.99], [0.42, 5.1, 38.16], [1.99, 8.61, 37.26], [0.42, 6.3, 36.32], [5.13, 5.09, 35.42], [0.42, 8.59, 34.51], [5.12, 6.27, 33.57], [0.4, 5.08, 32.67], [2.02, 8.55, 31.82], [0.4, 6.25, 30.8], [5.09, 5.03, 29.95], [0.5, 8.59, 29.09], [0.42, 11.05, 41.58], [5.14, 9.88, 40.94], [0.42, 13.37, 40.02], [5.13, 11.03, 38.99], [0.42, 9.8, 38.16], [1.99, 13.3, 37.26], [0.42, 11.0, 36.32], [5.13, 9.79, 35.42], [0.42, 13.29, 34.51], [5.16, 10.98, 33.59], [0.44, 9.78, 32.68], [1.97, 13.26, 31.81], [0.49, 10.94, 30.83], [5.22, 9.77, 29.99], [0.37, 13.27, 29.02], [0.42, 1.65, 41.58], [5.14, 0.48, 40.94], [0.42, 3.97, 40.02], [5.13, 1.63, 38.99], [0.42, 0.4, 38.16], [1.99, 3.91, 37.26], [0.42, 1.6, 36.32], [5.13, 0.4, 35.42], [0.42, 3.89, 34.51], [5.13, 1.58, 33.57], [0.41, 0.39, 32.67], [1.97, 3.86, 31.81], [0.38, 1.54, 30.78], [5.09, 0.29, 29.97], [0.37, 3.89, 29.05], [3.56, 6.35, 41.58], [1.99, 5.18, 40.94], [3.56, 8.67, 40.02], [1.99, 6.33, 38.99], [3.56, 5.1, 38.16], [5.13, 8.61, 37.26], [3.56, 6.3, 36.32], [1.99, 5.09, 35.42], [3.56, 8.59, 34.51], [1.98, 6.28, 33.57], [3.54, 5.08, 32.67], [5.17, 8.56, 31.81], [3.52, 6.26, 30.81], [1.93, 5.04, 29.97], [3.69, 8.74, 29.05], [3.56, 11.05, 41.58], [1.99, 9.88, 40.94], [3.56, 13.37, 40.02], [1.99, 11.03, 38.99], [3.56, 9.8, 38.16], [5.13, 13.3, 37.26], [3.56, 11.0, 36.32], [1.99, 9.79, 35.42], [3.56, 13.29, 34.51], [2.01, 10.98, 33.59], [3.59, 9.78, 32.68], [5.13, 13.25, 31.81], [3.64, 10.95, 30.88], [2.08, 9.76, 30.01], [3.51, 13.24, 29.11], [3.56, 1.65, 41.58], [1.99, 0.48, 40.94], [3.56, 3.97, 40.02], [1.99, 1.63, 38.99], [3.56, 0.4, 38.16], [5.13, 3.91, 37.26], [3.56, 1.6, 36.32], [1.99, 0.4, 35.42], [3.56, 3.89, 34.51], [1.98, 1.58, 33.57], [3.55, 0.38, 32.68], [5.11, 3.87, 31.8], [3.55, 1.54, 30.82], [1.95, 0.29, 29.97], [3.47, 3.93, 29.09]], "largest_force_eV_per_A": 0.068}, "notes_on_the_results": {"warnings": ["ZnSnSb₂'s bare levels, and so the dipole, are those of its partly filled plane, and may be far from a real surface's. So may the line-up, where the crystals hardly bond.", "r²SCAN all but closes ZnSnSb₂'s gap, so its edges are less sure.", "The joined cell has rearranged, moving an atom of Zn in ZnSnSb₂ by 2.8 Å, and another search could end elsewhere.", "Alone, the slab of ZnSnSb₂ has rearranged, moving an atom of Zn by 1.4 Å. Its bare levels are that slab's, and the work is measured against it."]}, "run_times": ["structure search with the learned potential PET-MAD and D3 (154 atoms): 455 s on 16 vCPUs (Intel Xeon).", "r²SCAN+rVV10 potentials and edges of a bulk crystal in our DFT code (8 atoms): 10 s on 16 vCPUs (AMD EPYC).", "HSE06 band edges of a bulk crystal in our DFT code (8 atoms): 34 s on 16 vCPUs (Intel Xeon).", "r²SCAN+rVV10 relaxation of a slab in our DFT code, 7 runs (64 to 154 atoms): 106 to 1,429 s each on 16 vCPUs (AMD EPYC, Intel Xeon).", "r²SCAN+rVV10 single point of a slab in our DFT code, 7 runs (64 to 154 atoms): 65 to 506 s each on 16 vCPUs (AMD EPYC)."]}